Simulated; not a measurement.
{"formula": "Rb3TaH8", "space_group": "C2/c", "property": "Bader charges", "method": {"name": "r²SCAN, with Bader's analysis of the density", "program": "our DFT code", "known_error": "In our tests on over 100 crystals, our DFT code's and VASP's mean charges of an element differed by 0.01 e in the median, and by about 0.3 e at most, in perchlorates, where our DFT code's match a calculation with all the electrons."}, "notes": ["Sites are numbered by element in the order of the structure's list, and are given only where an element's atoms differ by 0.05 e or more.", "A Bader charge is not an oxidation state: in a salt it's usually smaller, and in an alloy it also counts how the atoms share the space.", "Our own script averages the atoms' charges, and gives any maximum of the density on a bond between two like atoms of a non-metal or metalloid to those atoms.", "The values leave out spin–orbit coupling.", "The remaining notes are on the crystal's structure and ground state.", "The gap in r²SCAN is typically 20 to 30% too narrow, by our tests."], "values": {"mean_charges_e": {"Rb": 0.82, "Ta": 2.07, "H": -0.56}, "charges_of_unlike_sites_e": {"H1": -0.59, "H2": -0.54, "H3": -0.59, "H4": -0.54}, "mean_basin_volumes_Å3": {"Rb": 28.7, "Ta": 12.5, "H": 11.6}}, "structure": {"cell": {"a": 11.027, "b": 6.656, "c": 10.811, "beta": 104.99}, "sites": [["Rb", "4c", 0.25, 0.25, 0], ["Rb", "8f", 0.1243, 0.2438, 0.6233], ["Ta", "4e", 0, 0.2599, 0.25], ["H", "8f", 0.0605, 0.4539, 0.3777], ["H", "8f", 0.0429, 0.1526, 0.1114], ["H", "8f", 0.1238, 0.0691, 0.3273], ["H", "8f", 0.1435, 0.3691, 0.2245]], "relaxed_in": "r²SCAN", "starting_structure": "a guess, made by putting other elements into another crystal's structure, and relaxing or resizing it with learned potentials"}, "ground_state": {"method": "r²SCAN", "program": "our DFT code", "energy_above_hull_meV_per_atom": 0, "magnetic_order": "none"}, "run_times": {"this_property": ["Our DFT code, r²SCAN single point with Bader charges (24 atoms, 108 k-points): 7 s on 16 vCPUs (AMD EPYC)."]}}